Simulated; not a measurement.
{"formula": "Fr2NaCoH6", "space_group": "P-3m1", "property": "effective masses", "method": {"name": "r²SCAN without spin–orbit coupling or phonons, as the bare bands' conductivity masses, averaged over each edge's carriers at 300 K", "program": "The DFT code and BoltzTraP2 26.3.1"}, "notes": ["A carrier's mass is the harmonic mean over directions.", "The distance to the next band is the least at one k-point, among the states within 0.1 eV of the edge.", "Spin–orbit coupling on its heavy atoms can change the masses markedly.", "Spin–orbit coupling splits a degenerate valence top, and can make the holes' density-of-states mass lighter.", "Values are capped at 50 mₑ. A heavier mass is only rough, and the interpolation's noise can make it far too light.", "The remaining notes are on the crystal's structure and ground state.", "Nearly all the compounds of Fr from which the hull is built are copies of like elements' compounds, so a missing competing phase is likelier than usual.", "The gap in r²SCAN is typically 20 to 30% too narrow, by our tests."], "caution": "Some of these results are doubtful; see the notes after them.", "values": {"electron_mass_mₑ": 0.66, "electron_masses_by_direction_mₑ": {"in the ab plane": 0.68, "along c": 0.62}, "electron_density_of_states_mass_mₑ": 0.81, "effective_density_of_conduction_states_at_300_K_per_cm3": 1.8e+19, "conduction_bottom_at": "Γ", "distance_to_the_next_conduction_band_eV": 0.8, "hole_mass_mₑ": 38, "hole_masses_by_direction_mₑ": {"in the ab plane": 27, "along c": "over 50"}, "hole_density_of_states_mass_mₑ": 40, "effective_density_of_valence_states_at_300_K_per_cm3": 6.5e+21, "valence_top_at": "A", "distance_to_the_next_valence_band_eV": 0.0}, "structure": {"cell": {"a": 6.308, "c": 5.397}, "sites": [["Fr", "2d", "1/3", "2/3", 0.2793], ["Na", "1a", 0, 0, 0], ["Co", "1b", 0, 0, 0.5], ["H", "6i", 0.1189, 0.8811, 0.6624]], "relaxed_in": "r²SCAN", "starting_structure": "a guess, made by putting other elements into another crystal's structure, with its cell estimated from like compounds, by learned potentials and a fit to DFT's volumes"}, "ground_state": {"method": "r²SCAN", "program": "dft", "energy_above_hull_meV_per_atom": 0, "magnetic_order": "none"}, "notes_on_the_results": {"notes": ["The valence band comes within 0.02 eV of its top at Γ too.", "Holes, whose edge lies at A: 27.0 mₑ in the ab plane and 260 along c, with a harmonic mean of 38.4. Their band comes within 0.02 eV of that edge at Γ, where the gap counts as direct. Their density-of-states mass, with all bands and valleys, is 40.5 mₑ. Two bands meet at the edge, to within 5 meV.", "The gap of these bands, 2.26 eV, is well under HSE06's with spin–orbit coupling, 3.84, but HSE06 can overstate the gaps of such compounds, so either may be the nearer."], "on_the_method": {"known_error": "We have no test on bands as narrow as its holes', whose masses depend strongly on the functional, and whose real carriers often hop as small polarons."}}, "run_times": {"this_property": ["r²SCAN single point with band energies, 3 runs (10 atoms, 80 k-points): from 5 s (bands at 1 k-point) to 10 s (bands at 88 k-points) on 4 vCPUs (AMD EPYC), summing to 22 s.", "r²SCAN single point with band energies, 3 runs (10 atoms, 80 k-points): from 5 s to 6 s (both of those: bands at 320 k-points) on 16 vCPUs, summing to 17 s.", "BoltzTraP2, band interpolation and Boltzmann transport (10 atoms, 5 bands, 245 irreducible k-points): 5 s on 4 vCPUs (Intel Xeon).", "Together these used 6.3 vCPU-minutes."]}}